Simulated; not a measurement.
{"formula": "La3Ir2Sn7", "space_group": "Cmmm", "property": "plasma frequency and Fermi velocity", "method": {"name": "r²SCAN", "program": "The DFT code and BoltzTraP2 26.3.1", "known_error": "In our tests on 28 metals, its plasma frequencies missed the measured ones by 13% in the median and were mostly too high, most of all in the magnets Fe and FeSn, at 1.7 and 2.6 times the measured."}, "notes": ["BoltzTraP2 interpolated the bands from 2109 irreducible k-points. The sums over the Fermi surface are at 300 K, without spin–orbit coupling. The plasma frequency is Drude's, unscreened. All electrons are taken to have one mean free path λ, which isn't calculated. Correlations that make electrons heavier are left out."], "values": {"plasma_frequency_eV": 3.36, "rms_fermi_velocity_1e5_m_per_s": 4.73, "resistivity_times_mean_free_path_1e-16_ohm_m2": 22.2, "lowest_plasma_frequency_eV": 2.14, "highest_plasma_frequency_eV": 3.86, "resistivity_times_mean_free_path_along_best_axis_1e-16_ohm_m2": 17.2, "resistivity_times_mean_free_path_along_worst_axis_1e-16_ohm_m2": 47.3}, "structure": {"cell": {"a": 4.703, "b": 28.216, "c": 4.663}, "sites": [["La", "2a", 0, 0, 0], ["La", "4j", 0, 0.3182, 0.5], ["Ir", "4i", 0, 0.1293, 0], ["Sn", "2c", 0.5, 0, 0.5], ["Sn", "4i", 0, 0.2205, 0], ["Sn", "4i", 0, 0.413, 0], ["Sn", "4j", 0, 0.0862, 0.5]], "relaxed_in": "r²SCAN", "starting_structure": "a guess, made by putting other elements into another crystal's structure, and relaxing or resizing it with learned potentials"}, "ground_state": {"method": "r²SCAN", "program": "dft", "energy_above_hull_meV_per_atom": 21, "magnetic_order": "none"}, "notes_on_the_results": {"notes": ["The plasma frequency is 3.86 eV along a, 3.80 along c and 2.14 along b, with a root mean square of 3.36. On their own k-mesh, these sums have 0.50 states per eV and atom at the Fermi level.", "The resistivity times λ is 17.2 × 10⁻¹⁶ Ω m² along a, 17.9 along c and 47.3 along b, with a harmonic mean of 22.2."]}, "run_times": {"this_property": ["r²SCAN single point with band energies, 10 runs (12 atoms, 144 k-points): from 14 s (bands at 60 k-points) to 60 s (bands at 1,054 k-points) on 16 vCPUs (AMD EPYC), summing to 6.2 min.", "BoltzTraP2, band interpolation and Boltzmann transport, 5 runs (12 atoms): from 4 s (7 bands, 60 irreducible k-points) to 28 s (7 bands, 2,109 irreducible k-points) on 4 vCPUs (AMD EPYC), summing to 47 s.", "Together these used 1.7 vCPU-hours."]}}